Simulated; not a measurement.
{"title": "Diffusion of In through NiSi, as an interstitial", "series": ["Guests in NiSi, between the sites", "In in silicides, between the sites"], "method": "Plane-wave PAW DFT in our DFT code, in a neutral periodic cell of the ideal crystal, of fixed size, at 0 K, with no zero-point energy or spin–orbit coupling. The learned potential PET-MAD-S 1.6 proposed starting structures, and gives none of the values. r²SCAN relaxed them with quicker settings: a 2×2×2 k-mesh, a smearing of 0.2 eV, coarser grids, larger cores for a host's late metals, and plane waves that fade out around 390 eV. r²SCAN's energies are single points at those structures, on a 6×6×6 mesh (interpolated from a coarser one) with that cutoff at 510 eV and a search for lower electronic and magnetic states, and are extrapolated from a smearing of 0.1 eV to none. PBEsol, RPBE and optB86b-vdW gave single points on the coarse mesh, with spin only where r²SCAN has moments and with those structures stretched to each one's own lattice, and take r²SCAN's correction for the mesh.", "search": "Since a low form had been set aside, a wider search let a displaced atom go about 5.5 Å from the guest, in place of 4.7. That one is kept, and with the quicker settings its highest saddle lay 0.05 eV lower in r²SCAN. In it the potential found 41 forms and tried 143 paths between them. Over all the searches, r²SCAN made 59 relaxations, screened the saddles that could matter by single points, and made 36 climbing-image elastic bands, from bent starts. No saddle's vibrations were calculated. The search lets the guest push out a host atom that stays near, but adds no other defect to the ideal crystal. This is diffusion through the perfect lattice, while in a real film grain boundaries are often much faster.", "definitions": "The migration barrier is the highest saddle of the lowest path found on which the guest can travel without end, over the defect's lowest form. The highest saddle over the guest's own element is the solution energy plus the barrier. The guest comes from body-centred tetragonal In. A relaxation volume is by how much the defect would swell the crystal at a fixed shape (which the bulk modulus also assumes), and directions are on the conventional cell's three axes.", "known_errors": "Interstitials' barriers in compounds haven't been checked against measurements. In tests, a final mesh 1.6 times as dense moved 9 barriers by 0.01 eV on average (0.4% of their size, and 0.03 eV at most), and 21 vacancies' formation energies by 0.03 eV on average (1.4% of their size, and 0.13 eV at most). Cells of twice the size moved 14 barriers by 0.09 eV on average (3.0% of their size, and 0.39 eV at most), and 12 vacancies' formation energies by 0.07 eV on average (2.3% of their size, and 0.29 eV at most). VASP in our DFT code's place moved 7 barriers by 0.01 eV on average (0.3% of their size, and 0.02 eV at most), and 4 vacancies' formation energies by 0.01 eV on average (0.3% of their size, and 0.02 eV at most). The search can miss a lower path or form. Of 53 routes that a test searched again, twice as hard and with other potentials, 4 ended with a saddle or a resting form over 0.1 eV lower, and 2 with one that much higher, by up to 23% of the barrier. ", "host": {"name": "NiSi", "structure": "MnP type", "space_group": "Pnma (62)", "r²SCAN lattice constants, Å": [5.113, 3.343, 5.57], "r²SCAN bulk modulus, GPa": 182, "supercell": "96 sites, at least 11.14 Å from their images", "formation energy, eV per atom": {"r²SCAN": -0.47, "PBEsol": -0.59, "RPBE": -0.46, "optB86b-vdW": -0.49}, "r²SCAN mean Bader charges, e": {"Ni": -0.53, "Si": 0.53}, "r²SCAN chemical potentials, in eV from the pure elements'": {"Ni-rich": {"Ni": 0.0, "Si": -0.95}, "Si-rich": {"Ni": -0.95, "Si": 0.0}}}, "values": {"migration barrier, eV": {"r²SCAN": 1.78, "PBEsol": 1.7, "RPBE": 1.63, "optB86b-vdW": 1.74}, "solution energy, eV": {"r²SCAN": 3.84, "PBEsol": 3.82, "RPBE": 3.72, "optB86b-vdW": 3.78}, "highest saddle over the guest's own element, eV": {"r²SCAN": 5.62, "PBEsol": 5.52, "RPBE": 5.36, "optB86b-vdW": 5.52}, "directions": "That barrier is for travel along [0 1 0] or any equivalent.", "migration barrier in all three dimensions, eV": {"r²SCAN": 2.37, "PBEsol": 2.38, "RPBE": 2.12, "optB86b-vdW": 2.26}, "agreement": "r²SCAN, PBEsol, RPBE and optB86b-vdW put the migration barrier from 1.63 to 1.78 eV, a spread of 8% of r²SCAN's value."}, "rates": {"about": "Each is log₁₀ of a rate in s⁻¹, as ν exp(−E/kT) with that functional's energy. ν is 2.5 THz, the frequency in a sine-shaped well of the limiting hop's r²SCAN height, length and mass. That leaves out the entropy and the number of equivalent hops, which can add two or more decades, and an error of 0.1 eV is 0.75 decades at 400 °C.", "one interstitial's passages over the highest saddle": {"100 °C": {"r²SCAN": -11.7, "PBEsol": -10.5, "RPBE": -9.7, "optB86b-vdW": -11.1}, "400 °C": {"r²SCAN": -0.9, "PBEsol": -0.3, "RPBE": 0.2, "optB86b-vdW": -0.6}, "800 °C": {"r²SCAN": 4.0, "PBEsol": 4.4, "RPBE": 4.7, "optB86b-vdW": 4.2}}}, "the lowest form, in r²SCAN": {"form": "The guest is on a site of Ni, 0.08 Å from its centre. An atom of Ni (2.5 Å from the guest) lies off the sites, 2.18 Å from an atom of Si.", "guest's nearest atoms' distances, Å": {"Ni": [2.48, 2.64, 2.66, 2.66, 2.76], "Si": [2.53, 2.59, 2.59, 2.75, 2.75, 2.85]}, "guest's Bader charge, e": 0.53, "guest's Bader volume, Å³": 14.8, "guest's moment, μB": 0.0, "relaxation volume, Å³": 27.4, "atoms around the guest (x y z from it, Å)": "Ni -1.02 -0.01 2.26; Si -1.90 0.00 -1.66; Si 1.74 1.82 -0.58; Si 1.74 -1.83 -0.58; Ni 2.53 0.00 0.74; Ni -0.08 1.70 -2.05; Ni -0.08 -1.71 -2.04; Si -1.05 -2.04 1.50; Si -1.05 2.04 1.52; Ni -2.69 0.00 0.61; Si 1.14 -0.01 2.61; Ni 0.02 3.34 0.06; Ni 0.02 -3.37 0.06; Si 0.88 -0.01 -3.29"}, "the highest saddle, in r²SCAN": {"on a hop in which": "an atom of Ni moves 2.0 Å, the guest moves 1.83 Å and an atom of Si moves 1.66 Å", "guest's nearest atoms' distances, Å": {"Ni": [2.41, 2.49, 2.6, 2.81, 2.83, 2.9, 3.1], "Si": [2.53, 2.66, 2.78, 2.86, 2.89, 3.12]}, "guest's Bader charge, e": 0.66, "guest's Bader volume, Å³": 14.5, "guest's moment, μB": 0.0, "relaxation volume, Å³": 27.3, "atoms around the guest (x y z from it, Å)": "Ni -1.97 1.38 0.17; Ni 1.41 1.16 1.70; Si -0.32 -2.10 -1.36; Ni 0.72 -2.36 0.79; Si 1.77 1.22 -1.56; Si -0.87 1.22 2.34; Ni -1.88 -0.55 -2.02; Ni 0.70 -0.53 -2.69; Si -0.21 2.81 -0.48; Si 2.40 -0.77 1.42; Ni -1.89 -2.19 0.19; Ni 0.62 -0.70 2.95; Si -2.77 -0.42 1.38; Si 1.96 -2.21 -1.54; Si -0.98 -2.23 2.35"}, "path": {"about": "Energies here are r²SCAN's with the quicker settings, over form A, which is the lowest with the final ones. These hops can be repeated without end, and each round advances the guest by 3.34 Å along [0 1 0] on average.", "forms": {"A": {"energy, eV": 0.0, "form": "The guest is on a site of Ni, 0.08 Å from its centre. An atom of Ni (2.5 Å from the guest) lies off the sites, 2.18 Å from an atom of Si."}, "B": {"energy, eV": 0.88, "form": "The guest is on a site of Ni, 0.19 Å from its centre. An atom of Ni (2.4 Å from the guest) lies off the sites, 2.13 Å from an atom of Si."}, "C": {"energy, eV": 1.08, "form": "The guest is on a site of Si, 0.49 Å from its centre. An atom of Si (2.4 Å from the guest) lies off the sites, 2.26 Å from an atom of Ni."}, "D": {"energy, eV": 0.78, "form": "The guest is on a site of Si, 0.15 Å from its centre. An atom of Si (3.9 Å from the guest) lies off the sites, 2.23 Å from an atom of Ni."}}, "hops": [{"from": "B", "to": "C", "in which": "an atom of Ni moves 2.0 Å, the guest moves 1.83 Å and an atom of Si moves 1.66 Å", "top, eV": 1.79}, {"from": "C", "to": "D", "in which": "an atom of Si moves 1.82 Å and an atom of Si moves 1.63 Å", "top, eV": 1.36}, {"from": "D", "to": "C", "in which": "an atom of Si moves 1.82 Å and an atom of Si moves 1.63 Å", "top, eV": 1.36}, {"from": "C", "to": "B", "in which": "an atom of Ni moves 2.0 Å, the guest moves 1.83 Å and an atom of Si moves 1.66 Å", "top, eV": 1.79}]}, "run_times": ["r²SCAN relaxation of the perfect supercell, in our DFT code (96 atoms): 26 s on 16 vCPUs (AMD EPYC).", "r²SCAN single points at the full cutoff, on the fine mesh with a search for lower electronic states, and on the coarse mesh, in our DFT code, 6 runs (96 to 97 atoms): 876 to 1,529 s each on 16 vCPUs (AMD EPYC, Intel Xeon).", "single points in PBEsol, RPBE, optB86b-vdW, in our DFT code, 2 runs (96 to 97 atoms): 66 to 1,845 s each on 8 vCPUs (AMD EPYC, Intel Xeon).", "relaxations of a reference crystal or molecule in each functional, in our DFT code, 8 runs (1 to 8 atoms): 6 to 66 s each on 8 vCPUs (AMD EPYC).", "a search for forms and paths with the learned potential PET-MAD-S 1.6, which only proposes structures, 2 runs (97 atoms): 1,419 to 1,621 s each on 8 vCPUs (Intel Xeon).", "a stretch of the search for the lowest path, which is many r²SCAN relaxations and elastic bands, in our DFT code, 4 runs (97 atoms): 4 to 2,761 s each on 16 vCPUs (AMD EPYC, AMD EPYC 9755, Intel Xeon)."]}